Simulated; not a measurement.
{"formula": "ZrRuGa", "space_group": "P-62m", "property": "Bader charges", "method": {"name": "r²SCAN, with Bader's analysis of the density", "program": "our DFT code", "known_error": "In our tests on over 100 crystals, our DFT code's and VASP's mean charges of an element differed by 0.01 e in the median, and by about 0.3 e at most, in perchlorates, where our DFT code's match a calculation with all the electrons."}, "notes": ["Sites are numbered by element in the order of the structure's list, and are given only where an element's atoms differ by 0.05 e or more.", "A Bader charge is not an oxidation state: in a salt it's usually smaller, and in an alloy it also counts how the atoms share the space.", "Our own script averages the atoms' charges, and gives any maximum of the density on a bond between two like atoms of a non-metal or metalloid to those atoms.", "Electrons between the atoms, as in an electride, count as an atom's unless the density has a maximum there."], "caution": "The crystal's structure or ground state is in some doubt; see the notes after the results.", "structure": {"cell": {"a": 7.073, "c": 3.419}, "sites": [["Zr", "3f", 0.4036, 0, 0], ["Ru", "3g", 0.7427, 0, 0.5], ["Ga", "1a", 0, 0, 0], ["Ga", "2d", "1/3", "2/3", 0.5]], "relaxed_in": "r²SCAN", "starting_structure": "a guess, made by putting other elements into another crystal's structure, and relaxing or resizing it with learned potentials"}, "values": {"mean_charges_e": {"Zr": 1.6, "Ru": -1.03, "Ga": -0.57}, "charges_of_unlike_sites_e": {"Ga1": -0.01, "Ga2": -0.85}, "mean_basin_volumes_Å3": {"Zr": 13.6, "Ru": 20.2, "Ga": 15.6}}, "ground_state": {"method": "r²SCAN", "program": "our DFT code", "energy_above_hull_meV_per_atom": 0, "magnetic_order": "none"}, "notes_on_the_results": {"notes": ["The remaining notes are on the crystal's structure and ground state.", "Learned potentials relaxed some other structures of this formula and put them higher, and DFT didn't calculate them, so one may still be lower."]}, "run_times": {"this_property": ["Our DFT code, r²SCAN single point with Bader charges (9 atoms, 735 k-points): 34 s on 4 vCPUs (AMD EPYC)."]}}